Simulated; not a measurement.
{"formula": "AcMo2O7F", "space_group": "P2/c", "property": "orbital make-up of the electronic states", "method": {"name": "r²SCAN, with Löwdin's projections of the states", "program": "our DFT code", "known_error": "In our tests on 61 crystals, our DFT code and VASP agreed within 0.05 eV on a centre and 1 point on a share nine times in ten, but another choice of orbitals often changes a share by 10 to 60% of itself, and typically moves a centre by 0.1 eV, or by 0.3 for an early metal's d and 0.7 for a metal's p."}, "notes": ["Our DFT code projects the states on free atoms' orbitals, made orthogonal by Löwdin's method, and our own script averages over energy, so counts and shares are approximate.", "A shell's centre is the mean energy of the middle 80% of its filled states, over all its element's atoms, and its marks are the means around their 10% and 90% points. Its count includes its share of the bonds, so a formally empty shell has one too.", "What a shell has below the lowest energy that is counted, as in the 2s bands of N, O and F, is left out, so its count can be short.", "Energies are from the valence-band top, and states are counted down to −12 eV. A shell may have gaps between its marks, so its centre is a mean and needn't be a level. Weight in a distant band can pull a mark far out, and the centre too.", "The shares of the highest filled and the lowest empty state are means over any states that are degenerate with them. Those within 0.3 eV can differ, since a flatter band nearby can outweigh that state.", "The rest of the states lies in shells that aren't named, such as most elements' outer s, or in no orbital, as between the atoms. Most metals' empty p shells aren't projected on, so their neighbours' counts and shares take in part of that weight.", "The d shell of Ac is wide enough to take in part of the neighbours' states, so its weight in the filled states can be too high.", "The f shell of Ac is empty in the free atom, so its count is mixed in from other states, and its weight in the filled states depends much on the projection.", "The values leave out spin–orbit coupling.", "The remaining notes are on the crystal's structure and ground state.", "In a wide-gap oxide of Ti, V, Nb, Ta, Mo or W, the gap in r²SCAN is typically 0 to 15% below the measured edge of absorption, by our tests."], "values": {"filled_shells": {"Ac 6d": {"electrons_per_atom": 0.9, "centre_eV": -2.78, "lower_mark_eV": -4.5, "upper_mark_eV": -0.8}, "Ac 5f": {"electrons_per_atom": 0.4, "centre_eV": -2.21, "lower_mark_eV": -4.0, "upper_mark_eV": -0.5}, "Mo 4d": {"electrons_per_atom": 3.4, "centre_eV": -3.59, "lower_mark_eV": -4.7, "upper_mark_eV": -2.3}, "O 2p": {"electrons_per_atom": 4.7, "centre_eV": -1.88, "lower_mark_eV": -4.3, "upper_mark_eV": -0.4}, "F 2p": {"electrons_per_atom": 5.5, "centre_eV": -2.56, "lower_mark_eV": -3.5, "upper_mark_eV": -1.9}}, "shares_within_0.3_eV_of_the_valence_band_top_percent": {"O 2p": 96, "Ac 5f": 1, "the rest": 2}, "shares_within_0.3_eV_of_the_conduction_band_bottom_percent": {"Mo 4d": 66, "O 2p": 24, "Ac 6d": 4, "Ac 5f": 1, "the rest": 6}, "shares_of_the_highest_filled_state_percent": {"O 2p": 94, "Ac 5f": 1, "the rest": 4}, "shares_of_the_lowest_empty_state_percent": {"Mo 4d": 70, "O 2p": 20, "Ac 6d": 6, "the rest": 3}}, "structure": {"cell": {"a": 4.738, "b": 7.115, "c": 11.497, "beta": 90.94}, "sites": [["Ac", "2e", 0, 0.1755, 0.25], ["Mo", "4g", 0.1076, 0.3547, 0.5976], ["O", "2e", 0, 0.5521, 0.25], ["O", "4g", 0.0061, 0.3621, 0.4384], ["O", "4g", 0.0202, 0.1208, 0.6242], ["O", "4g", 0.465, 0.3635, 0.6021], ["F", "2f", 0.5, 0.1812, 0.25]], "relaxed_in": "r²SCAN", "starting_structure": "a guess, made by putting other elements into another crystal's structure, and relaxing or resizing it with learned potentials"}, "ground_state": {"method": "r²SCAN", "program": "our DFT code", "energy_above_hull_meV_per_atom": 45, "magnetic_order": "none"}, "run_times": {"this_property": ["Our DFT code, r²SCAN single point with density of states (22 atoms, 72 k-points, 480-point k-mesh for the density of states): 88 s on 16 vCPUs (Intel Xeon)."]}}